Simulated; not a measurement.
{"series": "Selective deposition: Ru(acac)₂(CO)₂ [bis(acetylacetonato)dicarbonylruthenium] on a layer of BuSH [butanethiol] on each surface", "what_changes": "the surface", "about": "These values are gathered from the members' own records, and the series may have further members that aren't given here. A pair of members is compared in the methods that have both. The methods disagree on it if two put it in opposite orders, each by more than any stated margin, and it's otherwise too close to tell if one is within that margin. Signs are counted likewise. A percentage is null where the mean size is within the margin. Agreement between methods doesn't show that they're right.", "quantities": [{"quantity": "the whole precursor's adsorption energy on the full layer, in eV", "methods_and_checks": ["Plane-wave PAW DFT on slabs in the DFT code. Learned potentials proposed the structures, r²SCAN+rVV10 converged them, and any other method is a single point on those. Energies have no zero-point terms. Each member has the fastest of its searched reactions, by transition-state theory at 250 °C and 10 Pa, so the sort can change along the series. A product can fall back until its by-product leaves, or until a further step uses it up, which is assumed to take a second. An H atom that splits off an arriving molecule on a metal is assumed not to return. The layer is one packing in a small periodic cell, on an ideal slab, and a missing molecule repeats in every cell. A real layer has a range of gaps, and boundaries and dirt, and can spread aside to make room. A co-reactant can also change it, as by hydrolysing a silane's remaining ligands. So these numbers don't say whether a real film grows. No barrier in a layer has been checked against a measurement. Forty cases on layers were searched again, from another seed and with twice the effort. In r²SCAN+rVV10, 76 bound states moved by 0.06 eV on average (5% of the binding), and three were lower by 0.2 to 0.9 eV. 126 reactions' tops moved by 0.15 eV (13% of their mean distance from the gas's level): 12 were lower by 0.2 to 1.3 eV, and 14 higher by 0.2 to 1.0. So the fastest rate at 250 °C moved over a hundredfold on 17 of 75 faces. Both searches share their potentials and their rules for sites, and can miss the same path. These are calculated steps on ideal slabs, and no forecast of whether or where a film grows, even where the methods agree. A rule that we built on such steps called 22 of 50 published cases of selective deposition rightly (44%), where always saying “no selectivity” gets 25."], "members": [{"member": "bare TiN(100)", "r²SCAN+rVV10": -0.47, "rev-vdW-DF2": -0.4, "optB88-vdW": -0.65}]}, {"quantity": "the energy of the fastest reaction's top on the full layer, from the reactants, in eV"}, {"quantity": "the whole precursor's adsorption energy on the layer with one molecule missing, in eV", "methods_and_checks": ["Plane-wave PAW DFT on slabs in the DFT code. Learned potentials proposed the structures, r²SCAN+rVV10 converged them, and any other method is a single point on those. Energies have no zero-point terms. Each member has the fastest of its searched reactions, by transition-state theory at 250 °C and 10 Pa, so the sort can change along the series. A product can fall back until its by-product leaves, or until a further step uses it up, which is assumed to take a second. An H atom that splits off an arriving molecule on a metal is assumed not to return. The layer is one packing in a small periodic cell, on an ideal slab, and a missing molecule repeats in every cell. A real layer has a range of gaps, and boundaries and dirt, and can spread aside to make room. A co-reactant can also change it, as by hydrolysing a silane's remaining ligands. So these numbers don't say whether a real film grows. No barrier in a layer has been checked against a measurement. Forty cases on layers were searched again, from another seed and with twice the effort. In r²SCAN+rVV10, 76 bound states moved by 0.06 eV on average (5% of the binding), and three were lower by 0.2 to 0.9 eV. 126 reactions' tops moved by 0.15 eV (13% of their mean distance from the gas's level): 12 were lower by 0.2 to 1.3 eV, and 14 higher by 0.2 to 1.0. So the fastest rate at 250 °C moved over a hundredfold on 17 of 75 faces. Both searches share their potentials and their rules for sites, and can miss the same path. These are calculated steps on ideal slabs, and no forecast of whether or where a film grows, even where the methods agree. A rule that we built on such steps called 22 of 50 published cases of selective deposition rightly (44%), where always saying “no selectivity” gets 25."], "members": [{"member": "bare TiN(100)", "r²SCAN+rVV10": -0.59, "rev-vdW-DF2": -0.49, "optB88-vdW": -0.8}]}, {"quantity": "the energy of the fastest reaction's top on the layer with one molecule missing, from the reactants, in eV"}]}